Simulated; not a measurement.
{"property": "how strain changes a point defect's energies", "host": "wurtzite GaN", "formula": "GaN", "defect": "As on a site of N paired with an interstitial Li", "symbol": "As_N–Li_i", "method": "Plane-wave PAW DFT, in a supercell of 300 sites with one k-point at Γ, Gaussian smearing of 0.01 eV and no symmetry, at 0 K and without vibrations, dispersion or spin–orbit coupling. Each charge starts from its own lowest site, structure and spin, which a search of many sites, rebonded shapes and random moves had found in r²SCAN and HSE06, without strain and with an older build. HSE06 relaxed the atoms to 0.005 eV/Å without strain, and to 0.01 at each strain of the series. DD-r²SCAN and r²SCAN each moved the atoms again, without strain. Each method has its own lattice and elastic constants, and its cutoff's middle is 510 eV in HSE06, 570 eV in DD-r²SCAN and 570 eV in r²SCAN. DD-r²SCAN is a dielectric-dependent global hybrid on r²SCAN, whose 18.4% of exact exchange is the inverse of r²SCAN's optical permittivity. G₀W₀ gives only the slope of the host's gap, on r²SCAN's orbitals and lattice and among 6×6×2 k-points, and warned that its gap or screening isn't converged. Each relaxed cell was searched for lower electronic states, with an open shell's net spin held. A strained one starts from the unstrained structure and magnetic order, so another form may come lower under strain. Dipoles come from the stress less the perfect supercell's, averaged over the defect's own symmetry. Charged formation energies have Kumagai and Oba's correction, with r²SCAN's static permittivity and its slope in the strain. Their dipoles take the band edge's own slope, in place of the program's estimated offset.", "known_error": "Against measurements, and as a share of their mean size, HSE06 missed the volumes of 12 dopants in Si, Ge, GaAs and diamond by 20% on average, the pressure shifts of 16 levels in Si, Ge, GaAs and InP by 19%, and the traceless dipoles of 6 defects in Si and diamond by 26%, with every clear sign right. Most of those levels' shifts are largely the band's own. No other host was checked, and so no oxide or nitride.", "definitions": "Strain and stress are positive in tension. The conventional cell's a lies along x and its b in the plane of x and y, and tensors are listed as xx, yy, zz, yz, xz and xy. The elastic dipole is minus the formation energy's slope in the strain, with the atoms' chemical potentials fixed. The relaxation volume is that energy's slope in the pressure, where 1 Å³ is 6.24 meV/GPa. It's the crystal's change of volume at a fixed number of sites. An atom's listed neighbours are only its nearest, and may leave out bonds that are over about a tenth longer. A charged defect's values depend on where its electrons go, and have the Fermi level tied to the valence band's top unless they name the conduction band. Where a strain splits either edge, dipoles and slopes take its mean, while the series takes the highest valence state and the lowest conduction one. Under biaxial strain the crystal is a film on the named plane with a free face, and under uniaxial stress a bar along the named direction with free sides, both by linear elasticity. Slopes are for the printed orientation under each equivalent plane or direction. The series takes at each sign the one that lowers the energy most, as if the defect could turn. Each charge is oriented and turned by itself, so the difference of two charges' printed slopes needn't be a level's. The values hold only for the printed form and its copies under the host's symmetry. Any form on an unlike site or along an unlike bond (basal instead of along c, or the reverse) wasn't strained, though it can lie close in energy and have slopes of the other sign.", "notes": ["At the charge +2: In the search this pair lay above its separated parts at every Fermi level, so it isn't bound, and would last only while they can't move."], "host_crystal": {"space_group": "P6_3mc", "a_b_c_Å": {"HSE06": [3.185, 3.185, 5.178], "DD-r²SCAN": [3.171, 3.171, 5.157], "r²SCAN": [3.184, 3.184, 5.184]}, "volume_per_atom_Å3": {"HSE06": 11.37, "DD-r²SCAN": 11.23, "r²SCAN": 11.38}, "bulk_modulus_GPa": {"HSE06": 199, "DD-r²SCAN": 209, "r²SCAN": 196}, "elastic_constants_in_HSE06_GPa": {"C11": 368, "C12": 134, "C13": 96, "C33": 402, "C44": 101, "C66": 117}, "band_gap_eV": {"HSE06": 3.22, "DD-r²SCAN": 3.81, "r²SCAN": 2.37}, "gap_under_pressure_meV_per_GPa": {"HSE06": 38.6, "DD-r²SCAN": 37.6, "r²SCAN": 35.7, "G₀W₀": 46.2}, "dipole_to_add_per_unit_charge_for_the_conduction_band_in_HSE06_eV": [5.9, 5.9, 11.2, 0.0, 0.0, 0.0]}, "states": [{"charge": 2, "net_spin_μB": 1, "structure_in_HSE06": {"point_group_within_0.04_Å": "m", "in_words": "One As has 4 Ga at 2.31 to 2.38 Å and 1 Li at 2.58 Å, and lies on a site of N, which in the perfect crystal has 4 neighbours at a mean 1.95 Å. One Li lies between the sites, with 3 N at 1.98 Å, 6 Ga at 2.35 to 2.45 Å and 1 As at 2.58 Å. The host's other largest moves are Ga by 0.40 Å, Ga by 0.39 Å, Ga by 0.38 Å and Ga by 0.38 Å. The largest moments, in μB, are 0.34 on As.", "nearest_atoms_Å": ["As -0.77 -0.44 -0.94", "Li 0.77 0.44 0.94", "N 2.36 1.36 1.67", "N -0.76 1.42 1.75", "N 0.85 -1.36 1.75", "Ga -0.89 1.74 -0.18", "Ga -0.82 -0.47 -3.25", "Ga 1.06 -1.64 -0.18", "Ga 2.48 1.43 -0.32", "Ga -0.86 -0.49 2.38", "Ga -2.70 -1.56 -0.14", "Ga 0.82 2.39 2.42", "Ga 2.48 -0.48 2.42"]}, "Bader_charges_and_volumes_in_HSE06": "As -0.86 e and 22.1 Å³; Li +0.85 e and 2.5 Å³; the perfect host's Ga +1.69 e and 9.1 Å³; the perfect host's N -1.69 e and 13.7 Å³", "elastic_dipole_eV": {"HSE06": [27.7, 29.5, 25.7, 0.5, 0.9, -1.5], "DD-r²SCAN": [28.8, 30.5, 26.6, 0.6, 1.0, -1.5], "r²SCAN": [27.6, 29.8, 26.3, 0.3, 0.6, -1.9]}, "relaxation_volume_Å3": {"HSE06": 22.3, "DD-r²SCAN": 22.0, "r²SCAN": 22.8}, "relaxation_volume_with_the_Fermi_level_at_the_conduction_band_Å3": {"HSE06": 34.6, "DD-r²SCAN": 34.0, "r²SCAN": 34.2}, "slopes_of_the_formation_energy": {"meV_per_%_of_biaxial_strain": {"(0 0 1)": {"HSE06": -448, "DD-r²SCAN": -463, "r²SCAN": -450}}, "meV_per_%_of_strain_under_uniaxial_stress": {"[1 0 0], [1 1 0]": {"HSE06": -141, "DD-r²SCAN": -144, "r²SCAN": -137}, "[0 1 0]": {"HSE06": -176, "DD-r²SCAN": -179, "r²SCAN": -181}}}}, {"charge": 1, "net_spin_μB": 0, "structure_in_HSE06": {"point_group_within_0.1_Å": "m", "in_words": "One As has 4 Ga at 2.27 to 2.28 Å and 1 Li at 2.56 Å, and lies on a site of N, which in the perfect crystal has 4 neighbours at a mean 1.95 Å. One Li lies between the sites, with 3 N at 1.98 to 1.99 Å, 6 Ga at 2.35 to 2.45 Å and 1 As at 2.56 Å. The host's other largest moves are Ga by 0.35 Å, Ga by 0.35 Å, Ga by 0.34 Å and Ga by 0.31 Å.", "nearest_atoms_Å": ["As -0.77 -0.44 -0.92", "Li 0.77 0.44 0.92", "N -0.74 1.43 1.74", "N 0.86 -1.36 1.74", "N 2.37 1.37 1.66", "Ga -2.62 -1.51 -0.17", "Ga -0.84 1.73 -0.23", "Ga -0.78 -0.45 -3.20", "Ga 1.07 -1.59 -0.23", "Ga 2.49 1.44 -0.34", "Ga -0.86 -0.50 2.36", "Ga 0.83 2.40 2.40", "Ga 2.49 -0.48 2.40"]}, "Bader_charges_and_volumes_in_HSE06": "As -1.10 e and 22.1 Å³; Li +0.85 e and 2.5 Å³", "elastic_dipole_eV": {"HSE06": [27.9, 27.6, 25.9, -0.3, -0.6, 0.3], "DD-r²SCAN": [28.9, 28.5, 26.9, -0.3, -0.5, 0.4], "r²SCAN": [28.1, 27.8, 25.9, -0.3, -0.5, 0.3]}, "relaxation_volume_Å3": {"HSE06": 21.8, "DD-r²SCAN": 21.6, "r²SCAN": 22.3}, "relaxation_volume_with_the_Fermi_level_at_the_conduction_band_Å3": {"HSE06": 28.0, "DD-r²SCAN": 27.6, "r²SCAN": 28.0}, "slopes_of_the_formation_energy": {"meV_per_%_of_biaxial_strain": {"(0 0 1)": {"HSE06": -430, "DD-r²SCAN": -444, "r²SCAN": -437}}, "meV_per_%_of_strain_under_uniaxial_stress": {"[1 0 0], [1 1 0]": {"HSE06": -148, "DD-r²SCAN": -152, "r²SCAN": -150}, "[0 1 0]": {"HSE06": -142, "DD-r²SCAN": -144, "r²SCAN": -143}}}}], "levels": [{"transition": "(+2/+1)", "notes": ["In r²SCAN it lies outside the gap."], "above_the_valence_band_eV": {"HSE06": 0.06, "DD-r²SCAN": 0.24, "r²SCAN": -0.22}, "growth_of_its_distance_from_the_valence_band_meV_per_GPa": {"HSE06": -3, "DD-r²SCAN": -3, "r²SCAN": -3}, "growth_of_its_distance_from_the_conduction_band_meV_per_GPa": {"HSE06": 41, "DD-r²SCAN": 40, "r²SCAN": 39}}], "agreement_of_the_methods": "Each of the defect's volumes and slopes has 3 methods. Of the 11 that aren't close to zero, they agree on every sign, and their range is a median 3% of the largest size.", "series_in_HSE06": {"hydrostatic_pressure": {"volume_change_%": [-1.5, 0.0, 1.5], "pressure_GPa": [3.09, 0.0, -2.88], "band_gap_eV": [3.341, 3.225, 3.11], "charge_+2": {"change_in_formation_energy_meV": [418, 0, -407], "the_same_at_the_conduction_band_meV": [650, 0, -637], "mean_distance_from_As_to_its_4_nearest_Ga_Å": [2.317, 2.327, 2.338], "mean_distance_from_Li_to_its_3_nearest_N_Å": [1.975, 1.981, 1.988]}, "charge_+1": {"change_in_formation_energy_meV": [412, 0, -401], "the_same_at_the_conduction_band_meV": [528, 0, -516], "mean_distance_from_As_to_its_4_nearest_Ga_Å": [2.267, 2.276, 2.285], "mean_distance_from_Li_to_its_3_nearest_N_Å": [1.976, 1.983, 1.989]}, "(+2/+1)_above_the_valence_band_eV": [0.051, 0.057, 0.063]}, "biaxial_strain_on_(0 0 1)": {"strain_%": [-2.0, -1.0, 0.0, 1.0, 2.0], "stress_GPa": [-9.77, -4.71, 0.0, 4.37, 8.4], "volume_change_per_unit_strain": 1.52, "band_gap_eV": [3.321, 3.282, 3.225, 3.094, 2.944], "rise_of_the_valence_top_beyond_its_mean_slope_meV": [15, 4, 0, 62, 137], "charge_+2": {"change_in_formation_energy_meV": [898, 445, 0, -371, -737], "the_same_at_the_conduction_band_meV": [1090, 559, 0, -633, -1299], "mean_distance_from_As_to_its_4_nearest_Ga_Å": [2.303, 2.314, 2.327, 2.345, 2.358], "mean_distance_from_Li_to_its_3_nearest_N_Å": [1.945, 1.961, 1.981, 1.993, 2.007]}, "charge_+1": {"change_in_formation_energy_meV": [895, 438, 0, -363, -702], "the_same_at_the_conduction_band_meV": [991, 496, 0, -494, -983], "mean_distance_from_As_to_its_4_nearest_Ga_Å": [2.257, 2.266, 2.276, 2.287, 2.297], "mean_distance_from_Li_to_its_3_nearest_N_Å": [1.948, 1.965, 1.983, 2.0, 2.017]}, "(+2/+1)_above_the_valence_band_eV": [0.053, 0.05, 0.057, 0.065, 0.091]}, "uniaxial_stress_along_[1 0 0]_unless_another_is_named": {"strain_%": [-1.0, 0.0, 1.0], "stress_GPa": [-3.15, 0.0, 3.02], "volume_change_per_unit_strain": 0.52, "band_gap_eV": [3.206, 3.225, 3.166], "rise_of_the_valence_top_beyond_its_mean_slope_meV": [39, 0, 36], "charge_+2": {"direction": ["[1 0 0]", null, "[0 1 0]"], "change_in_formation_energy_meV": [193, 0, -103], "the_same_at_the_conduction_band_meV": [155, 0, -221], "mean_distance_from_As_to_its_4_nearest_Ga_Å": [2.321, 2.327, 2.331], "mean_distance_from_Li_to_its_3_nearest_N_Å": [1.973, 1.981, 1.986]}, "charge_+1": {"direction": ["[0 1 0]", null, "[1 0 0]"], "change_in_formation_energy_meV": [181, 0, -113], "the_same_at_the_conduction_band_meV": [162, 0, -172], "mean_distance_from_As_to_its_4_nearest_Ga_Å": [2.273, 2.276, 2.28], "mean_distance_from_Li_to_its_3_nearest_N_Å": [1.978, 1.983, 1.99]}, "(+2/+1)_above_the_valence_band_eV": [0.045, 0.057, 0.047]}}, "run_times": ["HSE06 relaxation and search for lower states of the perfect supercell, in the DFT code (300 atoms): 44 s on one H100.", "HSE06 relaxation and search for lower states, in the DFT code, 2 runs (301 atoms): 54 to 63 s each on one H100.", "HSE06 relaxations and searches for lower states under strain of the perfect supercell, in the DFT code, 4 runs (300 atoms): 83 to 145 s each on one H200.", "HSE06 relaxations and searches for lower states under strain, in the DFT code, 2 runs (301 atoms): 368 to 388 s each on one H100.", "DD-r²SCAN relaxation and search for lower states of the perfect supercell, in the DFT code (300 atoms): 58 s on one H200.", "DD-r²SCAN relaxation and search for lower states, in the DFT code, 2 runs (301 atoms): 75 to 86 s each on one H100.", "r²SCAN relaxation and search for lower states of the perfect supercell, in the DFT code (300 atoms): 103 s on 32 vCPUs (AMD EPYC).", "r²SCAN relaxation and search for lower states, in the DFT code, 2 runs (301 atoms): 169 to 204 s each on 32 vCPUs (AMD EPYC, AMD EPYC 9755)."]}